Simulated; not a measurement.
{"what": "One H atom of 5 eV hits Si(100)-(2×1), with one F on each dimer atom, along the normal, as an ion from a plasma would", "aimed_at": "a point 0.1 Å from the highest Si atom", "series": "Other records change one of the energy, the projectile, the angle, the aim and the surface.", "method": "Born–Oppenheimer dynamics on r²SCAN forces from plane-wave PAW DFT in VASP, at a cutoff of 400 eV, with the PAW files Si_GW, H_GW and F_GW_new, the Γ point, Gaussian smearing of 0.08 eV and no dipole correction. Our script moved the atoms by velocity Verlet, with a varying time step. The slab was relaxed in r²SCAN, to forces of 0.02 eV/Å, and starts at rest, with no thermal or zero-point motion. The H arrives as a neutral atom with 5 eV far from the surface, and stands for an ion that has been neutralised on its way in. It starts spin-polarised, and the total spin is free to change. The atoms at the slab's back are on weak springs, with friction and a mass of at least 16 daltons, so that they take up the shock as a deep solid would. Atoms over 6.1 Å to the side of the first contact have a weaker friction, which takes up what would have spread sideways, unless the projectile has touched them or they're off their sites. Spin-polarised states are tried as atoms come loose. They're also tried every 70 steps while a bond is broken. If a trial's state is lower, and the atom or group that gains the moment is loose, that gets the difference back as motion, having been pulled back by too high a state. Otherwise the difference is lost. Whatever comes clear of the slab is taken out of the cell, and its energy is corrected for the rest of its way by calculating it and the slab apart. The run ends 60 fs after the last atom had 1 eV or was on its way out, or at a limit of time or steps. It goes on for up to 510 fs after the hardest collision while a halogen, or a projectile heavier than He, is driven in and most of the energy is potential, since it may then rebound. If a bond has changed, an atom other than H is over 2 Å from its place, or the slab has gained or lost an atom, it's then relaxed with its back held, which is a sudden quench.", "surface": "The slab was cut from the bulk crystal, with 7 atomic layers and an H-capped back. The lowest 2 layers and their H are held. For this impact it was repeated sideways, to 2 times the area and thickened by 2.7 Å of its crystal. The cell is Si₁₄₄F₁₆H₃₂, over 236 Å², and 13.2 Å thick. Here only 64 atoms count as its back, and the rest are free.", "known_errors": "This is one trajectory, and no yield or mean. The first collision changes smoothly with the aim and the energy, but what leaves and what damage stays can change wholly with a shift of a few tenths of an Å, as a real surface's vibrations would bring. The surface is undamaged, where one under a plasma is soon disordered. The electrons stay in their ground state, so an ion's neutralisation energy and any heating of the electrons are left out. Along the part of its path that lies no more than 1 Å outside the slab, Lindhard and Scharff's formula puts the projectile's loss to them at 1.7 eV (34% of its energy), which is only a rough guide for so slow an atom. The usual cells' sizes and frictions were tested with the learned potential NEP89 and a ZBL repulsion, on 780 impacts of Ar at 25 to 75 eV on 13 surfaces, against cells of about 800 to 1,500 atoms, which for the amorphous ones were wider but no deeper. The projectile's fate was the same in 97%, and the energy that it kept differed by a mean 0.4% of the impact's. Where either cell lost an atom off its top, both lost as many in about 70%. The counts of broken bonds differed by 28% of their mean. This sort of impact hasn't been checked against measurements.", "depths": "Depths count down from the host's top, which is the highest atom of its own elements in the slab at rest, outside any loose molecule, and are negative above that. Bonds are judged by distance.", "first_atoms_near_the_line_of_flight_in_r²SCAN": [{"atom": "F", "depth_Å": -1.51, "off_the_line_by_Å": 0.59, "bonded_to": "1 Si", "its_shortest_bond_Å": 1.61, "Bader_charge_e": -0.84}, {"atom": "Si", "depth_Å": 0.0, "off_the_line_by_Å": 0.1, "bonded_to": "3 Si and 1 F", "its_shortest_bond_Å": 1.61, "Bader_charge_e": 0.87}, {"atom": "Si", "depth_Å": 1.2, "off_the_line_by_Å": 1.95, "bonded_to": "4 Si", "its_shortest_bond_Å": 2.35}, {"atom": "Si", "depth_Å": 4.0, "off_the_line_by_Å": 1.18, "bonded_to": "4 Si", "its_shortest_bond_Å": 2.34}], "outcome_in_r²SCAN": "The H is reflected, and keeps 2.95 eV (58.9% of its energy). Nothing else leaves within 148 fs. No bond is left broken or new.", "the_trajectory_in_r²SCAN": {"fs": 148, "steps": 278, "the_projectile's_greatest_depth_Å": -0.67, "its_closest_approaches_Å": {"F": 0.8, "Si": 1.13}, "what_came_clear": [{"what": "H", "through": "the top", "clear_after_fs": 87, "kinetic_energy_far_away_eV": 2.95, "degrees_from_the_normal": 55, "turned_by_degrees": 125, "cost_of_the_rest_of_its_way_when_taken_out_eV": 0.05}], "greatest_kinetic_energy_of_one_of_the_slab's_atoms_eV": {"Si": {"in_the_trajectory": 0.25, "from_a_head-on_collision_of_two_free_atoms": 0.67}, "F": {"in_the_trajectory": 0.45, "from_a_head-on_collision_of_two_free_atoms": 0.96}}, "where_the_energy_is_at_the_end_eV": {"the_motion_of_all_that_left": 2.95, "the_motion_of_all_that_stayed": 0.63, "potential_energy": 1.3, "taken_up_by_friction": 0.04, "lost_by_the_total's_error": 0.07}, "some_steps": {"columns": ["fs", "the projectile's depth, Å", "its kinetic energy, eV", "its nearest atom, Å", "the slab's kinetic energy, eV", "the potential energy, eV"], "rows": [[0.3, -4.28, 5.01, "F 2.83", 0.0, -0.01], [2.3, -3.65, 4.96, "F 2.22", 0.0, 0.04], [4.4, -3.02, 4.61, "F 1.62", 0.0, 0.38], [6.6, -2.39, 3.83, "F 1.08", 0.01, 1.17], [9.1, -1.8, 2.71, "F 0.83", 0.21, 2.09], [11.6, -1.44, 3.82, "F 1.34", 0.52, 0.69], [13.9, -1.14, 4.47, "Si 1.64", 0.52, 0.03], [16.7, -0.8, 1.32, "Si 1.13", 0.48, 3.27], [30.9, -1.19, 3.44, "F 1.52", 0.79, 0.78], [47.2, -0.76, 4.07, "Si 1.54", 0.81, 0.11], [66.8, -1.42, 3.29, "F 1.81", 0.42, 1.24], [86.2, -3.02, 3.0, "F 2.92", 0.63, 1.31], [127.0, null, null, null, 0.42, 1.55]]}}, "the_hardest_collision": {"about": "The step with the greatest force on the projectile, before anything had left. Its potential energy counts from the slab at rest and the projectile far away, and is a single point in each method on r²SCAN's structures. ", "fs": 16.7, "depth_Å": -0.8, "nearest_atom": "Si", "distance_Å": 1.13, "r²SCAN_force_eV_per_Å": 16.1, "the_projectile's_kinetic_energy_eV": 1.32, "potential_energy_eV": {"r²SCAN": 3.27, "r²SCAN+rVV10": 3.24, "PBEsol": 2.98, "RPBE": 3.26}, "the_methods'_spread": "0.29 eV, which is 6% of the impact's energy", "potential_energy_in_tests_eV": {"r²SCAN with a cutoff of 600 eV": 3.24, "r²SCAN with more k-points": 3.3}}, "starting_structure": {"about": "36 atoms at and beneath the first contact, relaxed in r²SCAN. All places are in Cartesian Å, with x and y from the aim, and z from the host's top. The line of flight crosses x = y = 0 at z = 0.00.", "cell": [[10.872, 10.872, 0.0], [-10.872, 10.872, 0.0], [0.0, 0.0, 27.2]], "r²SCAN_gap_on_these_k-points_eV": 1.16, "atoms": ["F 1.99 -2.12 1.52", "F 4.71 0.59 1.52", "F -3.45 3.31 1.52", "F -0.73 -4.84 1.52", "F -0.48 0.35 1.51", "F 2.24 3.06 1.51", "F -3.20 -2.37 1.51", "Si -0.09 -0.03 0.00", "Si 1.62 -1.74 0.00", "Si 2.62 2.68 0.00", "Si -2.81 -2.75 0.00", "Si 4.33 0.97 0.00", "Si -1.10 -4.46 0.00", "Si -3.82 3.69 0.00", "Si 3.42 -0.83 -1.19", "Si -2.01 4.60 -1.19", "Si -4.73 1.88 -1.19", "Si 0.82 1.77 -1.20", "Si -1.90 -0.95 -1.20", "Si 0.71 -3.55 -1.20", "Si 3.54 4.49 -1.20", "Si -4.62 -3.66 -1.20", "Si -0.60 3.19 -2.46", "Si -3.31 0.47 -2.46", "Si 4.84 -2.25 -2.46", "Si 2.12 -4.97 -2.46", "Si 2.12 0.47 -2.67", "Si -0.59 -2.25 -2.67", "Si -1.95 1.83 -3.85", "Si 0.77 4.54 -3.85", "Si -4.67 -0.89 -3.85", "Si 0.77 -0.89 -4.00", "Si 3.48 1.83 -4.00", "Si -1.95 -3.61 -4.00", "Si -0.62 0.49 -5.28", "Si 2.15 -2.28 -5.28"]}, "run_times": ["r²SCAN relaxation in VASP (192 atoms): 1,748 s on 32 vCPUs (AMD EPYC).", "single points of a free atom or molecule in VASP, in several spin states (r²SCAN), 2 runs (1 atoms): 30 s each on 16 vCPUs (AMD EPYC).", "a leg of a r²SCAN trajectory in VASP, 7 runs (193 atoms): 3,606 to 7,549 s each on 32 vCPUs (AMD EPYC, Intel Xeon).", "single points in VASP (r²SCAN, r²SCAN+rVV10, PBEsol, RPBE), 2 runs (192 to 193 atoms): 603 to 1,239 s each on 32 vCPUs (AMD EPYC, Intel Xeon).", "single points of a free atom or molecule in VASP, in several spin states (r²SCAN, r²SCAN+rVV10, PBEsol, RPBE) (1 atoms): 65 s on 16 vCPUs (AMD EPYC).", "r²SCAN single point in VASP, with Bader's charges by critic2 (192 atoms): 302 s on 32 vCPUs (Intel Xeon).", "single point in VASP (r²SCAN), 4 runs (192 to 193 atoms): 310 to 1,005 s each on 32 vCPUs (AMD EPYC)."]}